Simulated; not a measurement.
{"formula": "Ba3Ag9Ga2", "space_group": "Immm", "property": "plasma frequency and Fermi velocity", "method": {"name": "r²SCAN", "program": "The DFT code and BoltzTraP2 26.3.1", "known_error": "In our tests on 28 metals, its plasma frequencies missed the measured ones by 13% in the median and were mostly too high, most of all in the magnets Fe and FeSn, at 1.7 and 2.6 times the measured."}, "notes": ["BoltzTraP2 interpolated the bands from 2022 irreducible k-points. The sums over the Fermi surface are at 300 K, without spin–orbit coupling. The plasma frequency is Drude's, unscreened. All electrons are taken to have one mean free path λ, which isn't calculated. Correlations that make electrons heavier are left out."], "values": {"plasma_frequency_eV": 3.41, "rms_fermi_velocity_1e5_m_per_s": 4.71, "resistivity_times_mean_free_path_1e-16_ohm_m2": 21.6, "lowest_plasma_frequency_eV": 3.09, "highest_plasma_frequency_eV": 3.88, "resistivity_times_mean_free_path_along_best_axis_1e-16_ohm_m2": 17.6, "resistivity_times_mean_free_path_along_worst_axis_1e-16_ohm_m2": 25.8}, "structure": {"cell": {"a": 4.804, "b": 10.377, "c": 13.52}, "sites": [["Ba", "2a", 0, 0, 0], ["Ba", "4i", 0, 0, 0.3085], ["Ag", "2d", 0.5, 0, 0.5], ["Ag", "8l", 0, 0.2804, 0.1182], ["Ag", "8l", 0, 0.3519, 0.3285], ["Ga", "4h", 0, 0.2231, 0.5]], "relaxed_in": "r²SCAN", "starting_structure": "a guess, made by putting other elements into a known structure and scaling its cell"}, "ground_state": {"method": "r²SCAN", "program": "dft", "energy_above_hull_meV_per_atom": 78, "magnetic_order": "none"}, "notes_on_the_results": {"notes": ["The plasma frequency is 3.88 eV along a, 3.21 along b and 3.09 along c, with a root mean square of 3.41. On their own k-mesh, these sums have 0.48 states per eV and atom at the Fermi level.", "The resistivity times λ is 17.6 × 10⁻¹⁶ Ω m² along a, 22.9 along b and 25.8 along c, with a harmonic mean of 21.6."]}, "run_times": {"this_property": ["r²SCAN single point with band energies, 12 runs (14 atoms, 135 k-points): from 14 s (bands at 120 k-points) to 61 s (bands at 674 k-points) on 16 vCPUs, summing to 8.1 min.", "BoltzTraP2, band interpolation and Boltzmann transport, 5 runs (14 atoms): from 4 s (8 bands, 120 irreducible k-points) to 21 s (8 bands, 2,022 irreducible k-points) on 4 vCPUs (Intel Xeon), summing to 41 s.", "Together these used 2.2 vCPU-hours."]}}